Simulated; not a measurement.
{"material": "P-3m1 Co₂AlSi₂(01-11) on Amm2 BaTiO₃(010)", "family": "metals on semiconductors and insulators", "design": {"substrate": "BaTiO3 Amm2", "film": "Co2AlSi2", "fit": 1}, "method": "One abrupt interface between two stoichiometric slabs in vacuum, at 0 K, with the film strained to the substrate. Indices are on the axes of each space group's standard setting. Each crystal was relaxed beforehand in r²SCAN+rVV10 in VASP. The learned potential PET-MAD ranked its faces and endings, and with D3 chose the arrangement, and but for magnetic metals and some other magnets set the film's thinning and inner displacements and each slab's far face, which DFT holds as they are. r²SCAN+rVV10 in our DFT code (PAW, 480 eV, dipole correction) relaxed up to 6 Å on each side of the interface, and the same atoms of each slab alone, for up to three pairs of endings. The values are those of the pair with the highest work of separation less the cost of its two cuts, which is the potential's less what the bare slabs gain in DFT. Band edges are those of the unstrained bulk crystals in HSE06, plus any spin–orbit shift from r²SCAN in VASP, lined up by the atoms' potentials in each slab's middle, and followed to the interface along any field there.", "check_against_measurements": {"summary": "The barriers were compared with published measurements on 249 pairs, whatever face was measured and with a pair's two barriers related by its measured gap, and were 0.45 eV off for electrons and 0.53 for holes (root mean square), with the largest misses on wide gaps. Their differences between two substrates under one metal beat predicting none, though for electrons only narrowly without the gaps of over 5 eV, but those between two metals on one substrate didn't: they were 0.44 eV off against 0.38, though 70% of those measured at 0.2 eV or more had the right sign. The works were compared with those of 62 pairs, mostly from liquid drops on ceramics or glass and then raised by 28% (the median by which the solid metals' calculated surface energies exceed their liquids' measured surface tensions), and were 0.76 J/m² too high on average, most of all on nitrides, SiC and diamond, and their differences were worse than predicting none (1.04 against 0.54 J/m²). The dipole is unchecked. Where two metals' barriers were calculated to differ by 0.65 eV or more, the measured difference was typically a third of that, so a ranking of metals is the calculation's, and may not hold in real contacts. The 25 electron barriers that were calculated at 0.6 eV or less, with 1.5 eV or more for holes, were 0.5 eV too low on average. About a fifth of the library was added after this comparison: most of its magnets, ordered alloys and semimetals, every crystal of over 24 atoms, and those with Pr, Nd or a noble gas. Eleven electron barriers with those metals, seven of them Cr's, were then 0.77 eV off, or 0.43 without Cr on BN, which was 2.2 eV too low. Three more were stopped unfinished.", "properties": {"electron barrier": {"bar": "missed, with an error in a change of substrate of 0.63 eV, against a bar of 0.40 and 1.31 for predicting no change", "least_change_taken_as_resolved": "0.65 eV"}, "hole barrier": {"bar": "missed, with an error in a change of substrate of 0.80 eV, against a bar of 0.40 and 1.71 for predicting no change", "least_change_taken_as_resolved": "0.8 eV"}}, "failed": {"a barrier's change between two metals on one substrate": "an error of 0.44 eV, against a bar of 0.40 and 0.38 for predicting no change", "work of separation": "an error in a change of 1.04 J/m², against a bar of 0.45 and 0.54 for predicting no change"}}, "known_limit": "Against measurements of liquid metals on crystals with a gap, this method's works of separation did worse than predicting no change. They are those of ideal, clean faces, and can be many times the measured ones, above all on diamond, SiC and nitrides.", "warnings": ["Nothing tests how far the two crystals would react in time, or whether this interface could be grown. Other faces, endings or oxygen contents can give very different values."], "caution": "Some of these results are doubtful; see the notes after them.", "substrate": {"formula": "BaTiO3", "space_group": "Amm2", "lattice_lengths_A": [3.972, 5.668, 5.683], "face": "(010)", "cells_in_the_ending": 1, "outer_planes_before_relaxing": "O, BaTiO at 1.4 Å, O₂ at 2.8 Å (the cut goes through a plane of O₂, and leaves it partly filled, with O)", "on_the_relaxed_bare_face": "each element's outermost atom lies at a depth of 0.0 Å for O, 1.1 Å for Ba and 1.2 Å for Ti", "hse06_gap_eV": 3.52, "r2scan_rvv10_gap_without_spin_orbit_coupling_eV": 2.44, "spin_orbit_coupling_included": true, "bare_ionisation_energy_eV": 6.99, "bare_electron_affinity_eV": 3.47}, "film": {"formula": "Co2AlSi2", "space_group": "P-3m1", "lattice_lengths_A": [3.884, 3.884, 4.58], "face": "(01-11)", "cells_in_the_ending": 1, "outer_planes_before_relaxing": "Si, Co at 0.4 Å, Al at 0.9 Å, Co at 1.3 Å", "on_the_relaxed_bare_face": "each element's outermost atom lies at a depth of 0.0 Å for Si, 0.2 Å for Co and 0.2 Å for Al", "note": "The lattice lengths are the unstrained crystal's, and the bare levels the strained film's.", "bare_work_function_eV": 4.76}, "fit": "2 cells of Co₂AlSi₂(01-11) on 2 of BaTiO₃(010), with [2-1-10] along [100], in 45.1 Å² and 120 atoms; the film is strained by +2.3% and +0.0% in the plane and −0.6% along its normal", "values": {"electron_barrier_eV": 0.16, "hole_barrier_eV": 3.36, "work_of_separation_J_per_m2": 1.24, "shortest_distance_across_A": 1.79, "interface_dipole_eV": 1.13}, "standard_errors": {"electron_barrier_eV": 0.2, "hole_barrier_eV": 0.2, "interface_dipole_eV": 0.2}, "definitions": {"electron_barrier_eV": "The substrate's conduction edge less the Fermi level.", "hole_barrier_eV": "The Fermi level less the substrate's valence edge.", "work_of_separation_J_per_m2": "The energy to part the interface into two relaxed slabs, with the film still strained.", "shortest_distance_across_A": "The shortest distance between an atom of the substrate and one of the film.", "interface_dipole_eV": "How far joining raises the film's levels against the substrate's, from where a common vacuum level puts them.", "standard_errors": "Rough allowances for tied endings, a field in a slab, charge in r²SCAN's bands or a semimetal's gap on the k-mesh. They aren't statistical, and leave out the method's own error."}, "search": ["the learned potential PET-MAD, with D3's dispersion, relaxed 32 placings, and has a work of separation of 1.41 J/m² for this one", "BaTiO₃ ends, before relaxing and in one cell of its face, in O, BaTiO at 1.4 Å, O₂ at 2.8 Å (the cut goes through a plane of O₂, and leaves it partly filled, with O)", "Co₂AlSi₂ ends, before relaxing and in one cell of its face, in Si, Co at 0.4 Å, Al at 0.9 Å, Co at 1.3 Å"], "other_endings": [], "bonding": "shortest distance across 1.79 Å (Al–O, the film's atom first); contacts within 1.17 times their covalent radii and 0.7 Å of both atoms' shortest: Al–O 4.4 per nm² at 1.79–1.89 Å, Co–O 2.2 per nm² at 2.11 Å, Si–Ba 4.4 per nm² at 3.25–3.42 Å", "structure": {"cell_A": [[3.972, 0.0, 0.0], [0.0, 11.367, 0.0], [0.0, 0.0, 46.08]], "symbols": "O Ba Ti O O O Ba Ti O O O Ba Ti O O O Ba Ti O O O Ba Ti O O O Ba Ti O O O Ba Ti O O O Ba Ti O O O Ba Ti O O O Ba Ti O O O Ba Ti O O O Ba Ti O O O Ba Ti O O O Ba Ti O O Si Co Al Co Si Si Co Al Co Si Si Co Al Co Si Si Co Al Co Si Si Co Al Co Si Si Co Al Co Si Si Co Al Co Si Si Co Al Co Si Si Co Al Co Si Si Co Al Co Si", "substrate_atoms": 70, "positions_from_the_learned_potential_A": [[1.98, 1.42, 6.59], [0.0, 0.01, 7.65], [2.0, 2.63, 7.83], [3.97, 3.01, 7.74], [1.99, 1.51, 9.25], [1.98, 4.43, 9.13], [0.0, 2.85, 10.63], [1.99, 5.6, 10.57], [3.97, 0.06, 10.58], [1.99, 4.35, 11.99], [1.99, 1.51, 12.04], [0.0, 0.01, 13.43], [1.99, 2.78, 13.43], [0.0, 2.92, 13.43], [1.99, 1.51, 14.83], [1.99, 4.35, 14.87], [0.0, 2.85, 16.27], [1.99, 5.62, 16.27], [0.0, 0.08, 16.27], [1.99, 4.35, 17.66], [1.99, 1.51, 17.71], [0.0, 0.01, 19.1], [1.99, 2.78, 19.1], [0.0, 2.92, 19.1], [2.0, 1.5, 20.51], [1.99, 4.36, 20.62], [3.97, 2.9, 21.9], [1.92, 5.67, 21.96], [0.05, 0.09, 21.97], [1.95, 4.46, 23.46], [1.98, 1.58, 23.3], [3.96, 0.13, 24.82], [2.03, 2.81, 24.65], [3.89, 3.03, 24.73], [1.86, 1.49, 25.95], [1.98, 7.1, 6.59], [0.0, 5.69, 7.65], [2.0, 8.31, 7.83], [3.97, 8.7, 7.74], [1.99, 7.2, 9.25], [1.98, 10.12, 9.13], [0.0, 8.54, 10.63], [1.99, 11.28, 10.57], [3.97, 5.75, 10.58], [1.99, 10.04, 11.99], [1.99, 7.2, 12.04], [0.0, 5.69, 13.43], [1.99, 8.47, 13.43], [0.0, 8.6, 13.43], [1.99, 7.2, 14.83], [1.99, 10.04, 14.87], [0.0, 8.53, 16.27], [1.99, 11.31, 16.27], [0.0, 5.76, 16.27], [1.99, 10.04, 17.66], [1.99, 7.2, 17.71], [0.0, 5.69, 19.1], [1.99, 8.47, 19.1], [0.0, 8.6, 19.1], [1.99, 7.2, 20.54], [2.0, 10.04, 20.6], [3.96, 8.57, 21.9], [1.93, 11.36, 21.92], [0.03, 5.79, 22.0], [2.05, 10.12, 23.43], [2.03, 7.2, 23.44], [3.94, 5.77, 24.89], [1.96, 8.56, 24.65], [0.13, 8.72, 24.68], [2.27, 7.66, 26.29], [3.41, 8.66, 39.49], [1.43, 9.83, 39.25], [3.42, 11.2, 39.11], [1.43, 1.0, 38.44], [1.43, 7.99, 38.04], [1.43, 10.5, 37.07], [3.42, 0.47, 36.67], [1.43, 1.71, 36.21], [1.43, 8.66, 35.74], [3.41, 10.01, 35.38], [3.42, 1.12, 34.37], [3.42, 8.15, 33.99], [1.43, 9.41, 33.53], [3.42, 10.66, 33.07], [1.43, 0.63, 32.68], [3.41, 8.79, 31.68], [1.44, 10.13, 31.32], [3.43, 0.04, 30.87], [1.46, 1.3, 30.39], [1.42, 8.31, 29.97], [1.46, 10.79, 29.06], [3.48, 0.74, 28.68], [1.51, 1.76, 27.68], [1.43, 8.96, 27.74], [3.45, 10.11, 27.73], [1.43, 2.97, 39.49], [3.42, 4.15, 39.25], [1.43, 5.52, 39.11], [3.42, 6.68, 38.44], [3.41, 2.31, 38.04], [3.42, 4.81, 37.07], [1.43, 6.15, 36.67], [3.42, 7.4, 36.21], [3.42, 2.98, 35.74], [1.43, 4.32, 35.38], [1.43, 6.81, 34.37], [1.43, 2.47, 33.99], [3.42, 3.72, 33.53], [1.43, 4.97, 33.07], [3.41, 6.32, 32.68], [1.43, 3.12, 31.69], [3.41, 4.47, 31.32], [1.41, 5.73, 30.85], [3.37, 6.98, 30.36], [3.44, 2.61, 30.04], [3.4, 5.12, 29.04], [1.33, 6.4, 28.65], [3.35, 7.57, 27.82], [3.49, 3.24, 27.9], [1.51, 4.38, 27.62]], "relaxed_positions_A": [[1.98, 1.42, 6.59], [0.0, 0.01, 7.65], [2.0, 2.63, 7.83], [3.97, 3.01, 7.74], [1.99, 1.51, 9.25], [1.98, 4.43, 9.13], [0.0, 2.85, 10.63], [1.99, 5.6, 10.57], [3.97, 0.06, 10.58], [1.99, 4.35, 11.99], [1.99, 1.51, 12.04], [0.0, 0.01, 13.43], [1.99, 2.78, 13.43], [0.0, 2.92, 13.43], [1.99, 1.51, 14.83], [1.99, 4.35, 14.87], [0.0, 2.85, 16.27], [1.99, 5.62, 16.27], [0.0, 0.08, 16.27], [1.99, 4.35, 17.66], [1.99, 1.51, 17.71], [0.0, 0.01, 19.1], [1.99, 2.78, 19.1], [0.0, 2.92, 19.1], [1.99, 1.5, 20.49], [1.99, 4.36, 20.6], [3.97, 2.9, 21.9], [1.94, 5.67, 21.95], [0.03, 0.09, 21.94], [1.94, 4.46, 23.45], [1.97, 1.58, 23.27], [3.95, 0.12, 24.8], [2.03, 2.81, 24.64], [3.88, 3.01, 24.68], [1.85, 1.49, 25.94], [1.98, 7.1, 6.59], [0.0, 5.69, 7.65], [2.0, 8.31, 7.83], [3.97, 8.7, 7.74], [1.99, 7.2, 9.25], [1.98, 10.12, 9.13], [0.0, 8.54, 10.63], [1.99, 11.28, 10.57], [3.97, 5.75, 10.58], [1.99, 10.04, 11.99], [1.99, 7.2, 12.04], [0.0, 5.69, 13.43], [1.99, 8.47, 13.43], [0.0, 8.6, 13.43], [1.99, 7.2, 14.83], [1.99, 10.04, 14.87], [0.0, 8.53, 16.27], [1.99, 11.31, 16.27], [0.0, 5.76, 16.27], [1.99, 10.04, 17.66], [1.99, 7.2, 17.71], [0.0, 5.69, 19.1], [1.99, 8.47, 19.1], [0.0, 8.6, 19.1], [1.98, 7.2, 20.52], [1.99, 10.03, 20.58], [3.97, 8.57, 21.91], [1.95, 11.36, 21.91], [0.01, 5.79, 21.98], [2.04, 10.12, 23.42], [2.03, 7.2, 23.43], [3.94, 5.76, 24.89], [1.95, 8.56, 24.66], [0.11, 8.71, 24.66], [2.28, 7.62, 26.27], [3.43, 8.64, 39.51], [1.44, 9.82, 39.27], [3.43, 11.19, 39.12], [1.44, 0.99, 38.46], [1.44, 7.98, 38.06], [1.44, 10.48, 37.09], [3.43, 0.46, 36.69], [1.44, 1.7, 36.23], [1.44, 8.65, 35.76], [3.43, 10.0, 35.4], [3.43, 1.11, 34.39], [3.43, 8.14, 34.01], [1.44, 9.39, 33.55], [3.43, 10.64, 33.09], [1.44, 0.62, 32.7], [3.43, 8.77, 31.68], [1.45, 10.11, 31.33], [3.44, 0.02, 30.89], [1.47, 1.28, 30.39], [1.43, 8.28, 29.99], [1.47, 10.75, 29.07], [3.49, 0.71, 28.69], [1.53, 1.72, 27.68], [1.43, 8.93, 27.7], [3.45, 10.12, 27.7], [1.44, 2.96, 39.51], [3.43, 4.13, 39.27], [1.44, 5.5, 39.12], [3.43, 6.67, 38.46], [3.43, 2.3, 38.06], [3.43, 4.8, 37.09], [1.44, 6.14, 36.69], [3.43, 7.38, 36.23], [3.43, 2.97, 35.76], [1.44, 4.31, 35.4], [1.44, 6.8, 34.39], [1.44, 2.45, 34.01], [3.43, 3.71, 33.55], [1.44, 4.96, 33.09], [3.43, 6.3, 32.7], [1.45, 3.1, 31.7], [3.42, 4.46, 31.32], [1.43, 5.72, 30.86], [3.39, 6.96, 30.35], [3.45, 2.58, 30.07], [3.41, 5.08, 29.02], [1.36, 6.39, 28.63], [3.36, 7.54, 27.82], [3.5, 3.17, 27.91], [1.52, 4.35, 27.59]], "largest_force_eV_per_A": 0.029}, "notes_on_the_results": {"warnings": ["BaTiO₃'s bare levels, and so the dipole, are those of its partly filled plane, and may be far from a real surface's. So may the line-up, where the crystals hardly bond.", "The Fermi level has reached r²SCAN's own conduction band, whose carriers hold it back, so the barriers are less sure. The edges are read just behind the relaxed atoms."]}, "run_times": ["structure search with the learned potential PET-MAD and D3 (120 atoms): 286 s on 16 vCPUs (AMD EPYC).", "r²SCAN+rVV10 potentials and edges of a bulk crystal in our DFT code (5 atoms): 17 s on 16 vCPUs (Intel Xeon).", "HSE06 band edges of a bulk crystal in our DFT code (5 atoms): 19 s on 16 vCPUs (Intel Xeon).", "r²SCAN+rVV10 relaxation of a slab in our DFT code, 3 runs (50 to 120 atoms): 73 to 647 s each on 16 vCPUs (Intel Xeon).", "r²SCAN+rVV10 single point of a slab in our DFT code, 3 runs (50 to 120 atoms): 87 to 534 s each on 16 vCPUs (Intel Xeon)."]}